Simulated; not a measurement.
{"series": "Diffusion of Mg along the Σ13 (431)[-111] symmetric tilt boundary of metals", "what_changes": "the host", "about": "These values are gathered from the members' own records, and the series may have further members that aren't given here. A pair of members is compared in the methods that have both. The methods disagree on it if two put it in opposite orders, each by more than any stated margin, and it's otherwise too close to tell if one is within that margin. Signs are counted likewise. A percentage is null where the mean size is within the margin. Agreement between methods doesn't show that they're right.", "quantities": [{"quantity": "activation energy in the easiest direction, in eV", "methods_and_checks": ["r²SCAN forms and saddles in the DFT code, from a learned potential's search, with the other methods as single points on those structures, scaled to their own lattices. They're at 0 K, with one defect in a small periodic cell. Each activation energy counts from the lowest state in its own cell, so a boundary that binds the mover can have a higher one than the crystal and still carry more. H, B, C, N and O were made to travel only as interstitials. This sort missed its lab check, of activation energies in metals. Differences between guests in one metal were off by 0.41 eV, or 148% of their measured size. Differences between metals' self-diffusion were off by 0.50 eV, or 54% of their measured size. Most guests' measurements are of the triple product, which includes segregation, and were compared with the route's top over the guest in the perfect crystal. The median of three of our higher-energy boundaries stood for a polycrystal. Each was taken in its easiest direction, though a real polycrystal needs the harder ones too."], "members": [{"member": "Cu (fcc)", "r²SCAN": 1.53, "PBEsol": 1.62, "RPBE": 1.33}, {"member": "Mo (bcc)", "r²SCAN": 2.74, "PBEsol": 2.75, "RPBE": 2.53}], "agreement": {"margin": 0.05, "all methods": {"on_each_member's_sign": {"agree": 2, "disagree": 0}, "on_each_pair's_order": {"agree": 1, "disagree": 0}}, "PBEsol against r²SCAN": {"on_each_member's_sign": {"agree": 2, "disagree": 0}, "on_each_pair's_order": {"agree": 1, "disagree": 0}, "mean_difference": 0.05, "mean_absolute_difference_as_percent_of_the_mean_size": 2.3, "mean_absolute_difference_in_changes_between_members_as_percent_of_their_mean_size": 6.6}, "RPBE against r²SCAN": {"on_each_member's_sign": {"agree": 2, "disagree": 0}, "on_each_pair's_order": {"agree": 1, "disagree": 0}, "mean_difference": -0.205, "mean_absolute_difference_as_percent_of_the_mean_size": 9.6, "mean_absolute_difference_in_changes_between_members_as_percent_of_their_mean_size": 0.8}}}, {"quantity": "segregation energy of the lowest state, in eV (negative where it's bound)", "methods_and_checks": ["r²SCAN forms and saddles in the DFT code, from a learned potential's search, with the other methods as single points on those structures, scaled to their own lattices. They're at 0 K, with one defect in a small periodic cell. Each activation energy counts from the lowest state in its own cell, so a boundary that binds the mover can have a higher one than the crystal and still carry more. H, B, C, N and O were made to travel only as interstitials. This sort missed its lab check, of activation energies in metals. Differences between guests in one metal were off by 0.41 eV, or 148% of their measured size. Differences between metals' self-diffusion were off by 0.50 eV, or 54% of their measured size. Most guests' measurements are of the triple product, which includes segregation, and were compared with the route's top over the guest in the perfect crystal. The median of three of our higher-energy boundaries stood for a polycrystal. Each was taken in its easiest direction, though a real polycrystal needs the harder ones too."], "members": [{"member": "Cu (fcc)", "r²SCAN": -0.76, "PBEsol": -0.79, "RPBE": -0.64}, {"member": "Mo (bcc)", "r²SCAN": -0.44, "PBEsol": -0.42, "RPBE": -0.44}], "agreement": {"margin": 0.05, "all methods": {"on_each_member's_sign": {"agree": 2, "disagree": 0}, "on_each_pair's_order": {"agree": 1, "disagree": 0}}, "PBEsol against r²SCAN": {"on_each_member's_sign": {"agree": 2, "disagree": 0}, "on_each_pair's_order": {"agree": 1, "disagree": 0}, "mean_difference": -0.005, "mean_absolute_difference_as_percent_of_the_mean_size": 4.2, "mean_absolute_difference_in_changes_between_members_as_percent_of_their_mean_size": 15.6}, "RPBE against r²SCAN": {"on_each_member's_sign": {"agree": 2, "disagree": 0}, "on_each_pair's_order": {"agree": 1, "disagree": 0}, "mean_difference": 0.06, "mean_absolute_difference_as_percent_of_the_mean_size": 10.0, "mean_absolute_difference_in_changes_between_members_as_percent_of_their_mean_size": 37.5}}}, {"quantity": "activation energy in the easiest direction less the perfect crystal's, in eV", "methods_and_checks": ["r²SCAN forms and saddles in the DFT code, from a learned potential's search, with the other methods as single points on those structures, scaled to their own lattices. They're at 0 K, with one defect in a small periodic cell. Each activation energy counts from the lowest state in its own cell, so a boundary that binds the mover can have a higher one than the crystal and still carry more. H, B, C, N and O were made to travel only as interstitials. This sort missed its lab check, of activation energies in metals. Differences between guests in one metal were off by 0.41 eV, or 148% of their measured size. Differences between metals' self-diffusion were off by 0.50 eV, or 54% of their measured size. Most guests' measurements are of the triple product, which includes segregation, and were compared with the route's top over the guest in the perfect crystal. The median of three of our higher-energy boundaries stood for a polycrystal. Each was taken in its easiest direction, though a real polycrystal needs the harder ones too."], "members": [{"member": "Cu (fcc)", "r²SCAN": -0.26, "PBEsol": -0.26, "RPBE": -0.22}, {"member": "Mo (bcc)", "r²SCAN": -1.57, "PBEsol": -1.4, "RPBE": -1.33}], "agreement": {"margin": 0.05, "all methods": {"on_each_member's_sign": {"agree": 2, "disagree": 0}, "on_each_pair's_order": {"agree": 1, "disagree": 0}}, "PBEsol against r²SCAN": {"on_each_member's_sign": {"agree": 2, "disagree": 0}, "on_each_pair's_order": {"agree": 1, "disagree": 0}, "mean_difference": 0.085, "mean_absolute_difference_as_percent_of_the_mean_size": 9.3, "mean_absolute_difference_in_changes_between_members_as_percent_of_their_mean_size": 13.0}, "RPBE against r²SCAN": {"on_each_member's_sign": {"agree": 2, "disagree": 0}, "on_each_pair's_order": {"agree": 1, "disagree": 0}, "mean_difference": 0.14, "mean_absolute_difference_as_percent_of_the_mean_size": 15.3, "mean_absolute_difference_in_changes_between_members_as_percent_of_their_mean_size": 15.3}}}, {"quantity": "activation energy of that mover's dilute flux in the easiest direction less the perfect crystal's, in eV (with the segregation energy counted)", "methods_and_checks": ["r²SCAN forms and saddles in the DFT code, from a learned potential's search, with the other methods as single points on those structures, scaled to their own lattices. They're at 0 K, with one defect in a small periodic cell. Each activation energy counts from the lowest state in its own cell, so a boundary that binds the mover can have a higher one than the crystal and still carry more. H, B, C, N and O were made to travel only as interstitials. This sort missed its lab check, of activation energies in metals. Differences between guests in one metal were off by 0.41 eV, or 148% of their measured size. Differences between metals' self-diffusion were off by 0.50 eV, or 54% of their measured size. Most guests' measurements are of the triple product, which includes segregation, and were compared with the route's top over the guest in the perfect crystal. The median of three of our higher-energy boundaries stood for a polycrystal. Each was taken in its easiest direction, though a real polycrystal needs the harder ones too."], "members": [{"member": "Cu (fcc)", "r²SCAN": -1.02, "PBEsol": -1.05, "RPBE": -0.86}, {"member": "Mo (bcc)", "r²SCAN": -2.01, "PBEsol": -1.82, "RPBE": -1.77}], "agreement": {"margin": 0.05, "all methods": {"on_each_member's_sign": {"agree": 2, "disagree": 0}, "on_each_pair's_order": {"agree": 1, "disagree": 0}}, "PBEsol against r²SCAN": {"on_each_member's_sign": {"agree": 2, "disagree": 0}, "on_each_pair's_order": {"agree": 1, "disagree": 0}, "mean_difference": 0.08, "mean_absolute_difference_as_percent_of_the_mean_size": 7.3, "mean_absolute_difference_in_changes_between_members_as_percent_of_their_mean_size": 22.2}, "RPBE against r²SCAN": {"on_each_member's_sign": {"agree": 2, "disagree": 0}, "on_each_pair's_order": {"agree": 1, "disagree": 0}, "mean_difference": 0.2, "mean_absolute_difference_as_percent_of_the_mean_size": 13.2, "mean_absolute_difference_in_changes_between_members_as_percent_of_their_mean_size": 8.1}}}]}